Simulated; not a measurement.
{"material": "Imma Zn₂SnO₄(001) [spinel (100)] on Cmcm CaPtO₃(011)", "family": "junctions of semiconductors and insulators", "design": {"substrate": "CaPtO3", "film": "Zn2SnO4", "fit": 1}, "method": "One abrupt interface between two stoichiometric slabs in vacuum, at 0 K, with the film strained to the substrate. Indices are on the axes of each space group's standard setting. Each crystal was relaxed beforehand in r²SCAN+rVV10 in VASP. The learned potential PET-MAD ranked its faces and endings, and with D3 chose the arrangement, and but for magnetic metals and some other magnets set the film's thinning and inner displacements and each slab's far face, which DFT holds as they are. r²SCAN+rVV10 in our DFT code (PAW, 480 eV, dipole correction) relaxed up to 6 Å on each side of the interface, and the same atoms of each slab alone, for up to three pairs of endings. The values are those of the pair with the highest work of separation less the cost of its two cuts, which is the potential's less what the bare slabs gain in DFT. That pair's bare film is then compared, by its shape, with a table, made once beforehand, of the substrates that this library's calculations relaxed for the same cut of its face. Here the most like of them lies clearly above the lowest in a cell that tiles this one, of those with no more paired anions. So the film is also started from that lowest slab, strained to fit, and relaxed and run in the same way as the search's. It ends 0.17 J/m² lower, so the work of separation, the film's bare levels and the dipole are that film's. The field that carries the film's band edges to the interface in the joined cell is still fitted with the search's own film. Band edges are those of the unstrained bulk crystals in HSE06, plus any spin–orbit shift, lined up by the atoms' potentials in each slab's middle, and followed to the interface along any field there. The spin–orbit shifts of CaPtO₃ and Zn₂SnO₄ are from r²SCAN in VASP.", "check_against_measurements": {"summary": "The valence offsets were compared with published measurements on 103 pairs, whatever face was measured, and the conduction offsets on 40, many of them derived from measured gaps. They were 0.91 and 0.93 eV off (root mean square). Half of the valence offsets were within 0.38 eV, but 19 missed by over 1 eV, and the worst by 3.9 eV. Sorted afterwards, those with a face that is said to be made neutral by a partly filled plane, or with a warning of a field, did no better than predicting no change, and those with a gap of over 6 eV were about 1.2 eV off. The work and the dipole are unchecked. About a fifth of the library was added after this comparison: most of its magnets, ordered alloys and semimetals, every crystal of over 24 atoms, and those with Pr, Nd or a noble gas.", "properties": {"valence offset": {"bar": "missed, with a mean error in a change of 0.92 eV, against a bar of 0.35 and 1.76 for predicting no change", "least_change_taken_as_resolved": "0.95 eV"}, "conduction offset": {"bar": "missed, with a mean error in a change of 0.70 eV, against a bar of 0.35 and 1.42 for predicting no change", "least_change_taken_as_resolved": "0.95 eV"}}}, "known_limit": "Our DFT code often warns that a k-mesh, which is shifted off Γ, lacks the crystal's symmetry. For 107 bulk crystals with that warning, the HSE06 gaps were within 0.1 eV of VASP's. Its effect on the slabs is untested.", "warnings": ["Zn₂SnO₄ is a small ordered cell, which stands for a crystal whose mixed atoms are usually disordered. Its gap and band edges may differ from a random one's by a few tenths of an eV.", "Nothing tests how far the two crystals would react in time, or whether this interface could be grown. Other faces, endings or oxygen contents can give very different values."], "caution": "Some of these results are doubtful; see the notes after them.", "substrate": {"formula": "CaPtO3", "space_group": "Cmcm", "lattice_lengths_A": [3.142, 9.849, 7.357], "face": "(011)", "cells_in_the_ending": 1, "outer_planes_before_relaxing": "O₂, O at 0.6 Å, Ca₂Pt₂ at 1.0 Å, O at 1.5 Å", "on_the_relaxed_bare_face": "each element's outermost atom lies at a depth of 0.0 Å for O, 0.8 Å for Ca and 0.9 Å for Pt", "hse06_gap_eV": 3.1, "r2scan_rvv10_gap_without_spin_orbit_coupling_eV": 1.64, "spin_orbit_coupling_included": true, "bare_ionisation_energy_eV": 7.15, "bare_electron_affinity_eV": 4.05}, "film": {"formula": "Zn2SnO4", "space_group": "Imma", "lattice_lengths_A": [5.984, 6.236, 8.66], "face": "(001)", "cells_in_the_ending": 1, "outer_planes_before_relaxing": "Zn, Zn₂O₄ at 0.9 Å, Zn at 1.9 Å", "on_the_relaxed_bare_face": "each element's outermost atom lies at a depth of 0.0 Å for O, 0.3 Å for Zn and 2.8 Å for Sn", "note": "The lattice lengths are the unstrained crystal's, and the bare levels the strained film's.", "hse06_gap_eV": 2.82, "r2scan_rvv10_gap_without_spin_orbit_coupling_eV": 1.53, "spin_orbit_coupling_included": true, "bare_ionisation_energy_eV": 6.42, "bare_electron_affinity_eV": 3.6}, "fit": "2 cells of Zn₂SnO₄(001) on 2 of CaPtO₃(011), with [010] along [100], in 77.3 Å² and 328 atoms; the film is strained by +2.7% and +0.8% in the plane and −2.0% along its normal", "values": {"valence_offset_eV": -0.67, "conduction_offset_eV": -0.95, "work_of_separation_J_per_m2": 1.99, "shortest_distance_across_A": 1.87, "interface_dipole_eV": -1.39, "alignment": "staggered (type II), with the lower conduction edge in Zn₂SnO₄ and the higher valence edge in CaPtO₃"}, "standard_errors": {}, "definitions": {"valence_offset_eV": "The film's valence edge less the substrate's.", "conduction_offset_eV": "The film's conduction edge less the substrate's.", "work_of_separation_J_per_m2": "The energy to part the interface into two relaxed slabs, with the film still strained.", "shortest_distance_across_A": "The shortest distance between an atom of the substrate and one of the film.", "interface_dipole_eV": "How far joining raises the film's levels against the substrate's, from where a common vacuum level puts them."}, "search": ["the learned potential PET-MAD, with D3's dispersion, relaxed 32 placings of 2 pairs of endings, and has a work of separation of 2.13 J/m² for this one, against its own bare slabs", "CaPtO₃ ends, before relaxing and in one cell of its face, in O₂, O at 0.6 Å, Ca₂Pt₂ at 1.0 Å, O at 1.5 Å", "Zn₂SnO₄ ends, before relaxing and in one cell of its face, in Zn, Zn₂O₄ at 0.9 Å, Zn at 1.9 Å", "Zn₂SnO₄'s indices are on its ordered cell's axes, and its (001) is the (100) face of its parent spinel"], "other_endings": ["with Zn₂SnO₄ ending in Sn₂O₄, Zn at 1.2 Å, Zn₂O₄ at 2.2 Å, the search's own cells rank 0.23 J/m² behind in the same DFT, and that pair was taken no further"], "bonding": "shortest distance across 1.87 Å (Zn–O, the film's atom first); contacts within 1.17 times their covalent radii and 0.7 Å of both atoms' shortest: Zn–O 6.5 per nm² at 1.87–2.07 Å, O–Pt 2.6 per nm² at 2.04–2.05 Å, O–Ca 2.6 per nm² at 2.51–2.71 Å", "structure": {"cell_A": [[6.284, 0.0, 0.0], [0.0, 12.293, 0.0], [0.0, 0.0, 61.44]], "symbols": "O O O Ca Pt Pt Ca O O O O O O Ca Pt Pt Ca O O O O O O Ca Pt Pt Ca O O O O O O Ca Pt Pt Ca O O O O O O Ca Pt Pt Ca O O O O O O Ca Pt Pt Ca O O O O O O Ca Pt Pt Ca O O O O O O Ca Pt Pt Ca O O O O O O Ca Pt Pt Ca O O O O O O Ca Pt Pt Ca O O O O O O Ca Pt Pt Ca O O O O O O Ca Pt Pt Ca O O O O O O Ca Pt Pt Ca O O O O O O Ca Pt Pt Ca O O O O O O Ca Pt Pt Ca O O O O O O Ca Pt Pt Ca O O O O O Sn Sn O O Zn O O Zn Zn O O Zn O O Sn Sn O O Zn O O Zn Zn O O Zn O O Sn Sn O O Zn O O Zn Zn O O Zn O O Sn Sn O O Zn O O Zn Zn O O Zn O O Sn Sn O O Zn O O Zn Zn O O Zn O O Sn Sn O O Zn O O Zn Zn O O Zn O O Sn Sn O O Zn O O Zn Zn O O Zn O O Sn Sn O O Zn O O Zn Zn O O Zn O O Sn Sn O O Zn O O Zn Zn O O Zn O O Sn Sn O O Zn O O Zn Zn O O Zn O O Sn Sn O O Zn O O Zn Zn O O Zn O O Sn Sn O O Zn O O Zn Zn O O Zn", "substrate_atoms": 160, "positions_from_the_learned_potential_A": [[1.57, 2.18, 6.97], [6.28, 4.69, 6.91], [6.28, 7.94, 7.36], [1.57, 0.0, 8.03], [0.0, 3.03, 7.9], [1.57, 9.11, 7.85], [1.57, 5.94, 7.8], [6.28, 10.44, 8.13], [6.28, 1.27, 8.92], [1.57, 3.84, 8.97], [0.0, 6.23, 9.8], [1.57, 8.82, 9.83], [1.57, 11.92, 10.4], [3.14, 3.97, 10.81], [1.57, 7.05, 10.82], [6.28, 0.86, 10.87], [0.0, 10.12, 10.9], [1.57, 2.08, 11.34], [1.57, 5.31, 11.83], [0.0, 7.87, 11.86], [1.57, 10.2, 12.76], [3.14, 0.47, 12.81], [3.14, 3.63, 13.32], [1.57, 7.92, 13.79], [0.0, 11.01, 13.8], [1.57, 4.86, 13.8], [1.57, 1.8, 13.81], [0.0, 6.09, 14.28], [0.0, 9.25, 14.78], [1.57, 11.82, 14.84], [3.14, 1.85, 15.71], [1.57, 4.41, 15.76], [1.57, 7.58, 16.26], [3.14, 11.87, 16.74], [1.57, 2.66, 16.75], [0.0, 8.81, 16.75], [0.0, 5.74, 16.75], [1.57, 10.03, 17.23], [1.57, 0.9, 17.73], [0.0, 3.47, 17.78], [1.57, 5.79, 18.65], [0.0, 8.36, 18.71], [0.0, 11.52, 19.21], [1.57, 3.52, 19.69], [0.0, 6.6, 19.69], [1.57, 0.46, 19.69], [1.57, 9.69, 19.7], [0.0, 1.68, 20.17], [0.0, 4.85, 20.68], [1.57, 7.41, 20.73], [0.0, 9.74, 21.6], [1.57, 0.01, 21.66], [1.57, 3.18, 22.16], [3.14, 7.47, 22.63], [1.57, 10.55, 22.64], [0.0, 4.4, 22.64], [0.0, 1.34, 22.65], [1.57, 5.63, 23.12], [1.57, 8.79, 23.62], [0.0, 11.36, 23.68], [1.57, 1.34, 24.58], [0.02, 3.91, 24.59], [0.0, 7.22, 25.1], [1.55, 11.46, 25.6], [6.28, 2.16, 25.6], [1.57, 8.44, 25.59], [1.6, 5.3, 25.52], [6.28, 9.66, 26.08], [6.26, 0.43, 26.71], [1.57, 3.01, 26.58], [0.07, 5.41, 27.33], [1.55, 8.06, 27.54], [1.48, 11.09, 28.6], [3.11, 3.18, 28.42], [1.63, 6.22, 28.36], [6.18, 0.13, 28.74], [6.24, 9.21, 28.79], [1.47, 1.4, 29.05], [1.57, 4.49, 29.32], [3.23, 7.05, 29.32], [4.71, 2.18, 6.97], [3.14, 4.69, 6.91], [3.14, 7.94, 7.36], [4.71, 0.0, 8.03], [3.14, 3.03, 7.9], [4.71, 9.11, 7.85], [4.71, 5.94, 7.8], [3.14, 10.44, 8.13], [3.14, 1.27, 8.92], [4.71, 3.84, 8.97], [3.14, 6.23, 9.8], [4.71, 8.82, 9.83], [4.71, 11.92, 10.4], [6.28, 3.97, 10.81], [4.71, 7.05, 10.82], [3.14, 0.86, 10.87], [3.14, 10.12, 10.9], [4.71, 2.08, 11.34], [4.71, 5.31, 11.83], [3.14, 7.87, 11.86], [4.71, 10.2, 12.76], [6.28, 0.47, 12.81], [6.28, 3.63, 13.32], [4.71, 7.92, 13.79], [3.14, 11.01, 13.8], [4.71, 4.86, 13.8], [4.71, 1.8, 13.81], [3.14, 6.09, 14.28], [3.14, 9.25, 14.78], [4.71, 11.82, 14.84], [6.28, 1.85, 15.71], [4.71, 4.41, 15.76], [4.71, 7.58, 16.26], [6.28, 11.87, 16.74], [4.71, 2.66, 16.75], [3.14, 8.81, 16.75], [3.14, 5.74, 16.75], [4.71, 10.03, 17.23], [4.71, 0.9, 17.73], [3.14, 3.47, 17.78], [4.71, 5.79, 18.65], [3.14, 8.36, 18.71], [3.14, 11.52, 19.21], [4.71, 3.52, 19.69], [3.14, 6.6, 19.69], [4.71, 0.46, 19.69], [4.71, 9.69, 19.7], [3.14, 1.68, 20.17], [3.14, 4.85, 20.68], [4.71, 7.41, 20.73], [3.14, 9.74, 21.6], [4.71, 0.01, 21.66], [4.71, 3.18, 22.16], [6.28, 7.47, 22.63], [4.71, 10.55, 22.64], [3.14, 4.4, 22.64], [3.14, 1.34, 22.65], [4.71, 5.63, 23.12], [4.71, 8.79, 23.62], [3.14, 11.36, 23.68], [4.71, 1.34, 24.58], [3.16, 3.91, 24.59], [3.15, 7.22, 25.1], [4.7, 11.46, 25.64], [3.14, 2.16, 25.6], [4.72, 8.44, 25.59], [4.73, 5.3, 25.52], [3.14, 9.66, 26.09], [3.11, 0.42, 26.71], [4.71, 3.02, 26.57], [3.2, 5.43, 27.31], [4.76, 8.07, 27.54], [4.63, 11.14, 28.46], [6.27, 3.19, 28.43], [4.78, 6.22, 28.35], [3.06, 0.15, 28.75], [3.12, 9.3, 28.56], [4.63, 1.39, 29.03], [4.68, 4.46, 29.23], [0.1, 6.95, 29.4], [1.15, 10.83, 54.53], [1.15, 7.37, 54.53], [2.72, 6.03, 54.33], [5.88, 6.03, 54.33], [4.3, 7.34, 54.49], [4.3, 10.86, 54.49], [1.15, 9.1, 53.42], [2.84, 6.03, 52.33], [5.75, 6.03, 52.33], [4.3, 7.6, 52.39], [4.29, 10.6, 52.39], [5.77, 9.1, 52.3], [2.82, 9.1, 52.3], [1.16, 6.03, 51.33], [4.3, 7.7, 50.25], [4.3, 10.5, 50.24], [5.87, 9.1, 50.26], [2.73, 9.1, 50.26], [1.16, 10.49, 50.23], [1.15, 7.71, 50.23], [4.3, 6.03, 49.08], [5.99, 9.1, 48.22], [2.6, 9.1, 48.22], [1.16, 10.64, 48.13], [1.15, 7.56, 48.14], [2.6, 6.03, 48.04], [5.99, 6.03, 48.04], [4.3, 9.1, 47.18], [1.15, 10.77, 46.0], [1.16, 7.43, 46.0], [2.73, 6.03, 46.01], [5.87, 6.03, 46.01], [4.3, 7.43, 46.02], [4.29, 10.77, 46.02], [1.15, 9.1, 44.84], [2.85, 6.03, 43.98], [5.75, 6.03, 43.98], [4.3, 7.56, 43.89], [4.3, 10.64, 43.89], [5.75, 9.1, 43.8], [2.85, 9.1, 43.8], [1.16, 6.03, 42.94], [4.3, 7.69, 41.76], [4.3, 10.51, 41.76], [5.87, 9.1, 41.77], [2.73, 9.1, 41.77], [1.16, 10.51, 41.78], [1.15, 7.69, 41.78], [4.3, 6.03, 40.6], [5.99, 9.1, 39.74], [2.6, 9.1, 39.74], [1.16, 10.64, 39.65], [1.15, 7.56, 39.65], [2.6, 6.03, 39.56], [5.99, 6.03, 39.56], [4.3, 9.1, 38.7], [1.15, 10.77, 37.52], [1.16, 7.43, 37.52], [2.73, 6.03, 37.53], [5.87, 6.03, 37.53], [4.3, 7.43, 37.53], [4.29, 10.77, 37.54], [1.15, 9.1, 36.36], [2.86, 6.05, 35.45], [5.71, 6.03, 35.5], [4.29, 7.72, 35.48], [4.27, 10.67, 35.37], [5.71, 9.21, 35.28], [2.77, 9.22, 35.29], [1.1, 6.05, 34.43], [4.12, 7.89, 33.4], [4.21, 10.62, 33.18], [5.74, 9.23, 33.19], [2.56, 9.21, 33.24], [1.05, 10.64, 33.14], [0.98, 7.84, 33.42], [3.76, 5.97, 33.14], [5.67, 8.83, 31.19], [2.48, 9.17, 31.17], [1.47, 10.87, 31.06], [0.55, 7.07, 31.43], [2.3, 6.19, 31.83], [5.17, 6.03, 31.71], [3.91, 7.49, 31.09], [1.15, 4.69, 54.53], [1.15, 1.22, 54.53], [2.72, 12.17, 54.33], [5.88, 12.17, 54.33], [4.3, 1.19, 54.49], [4.3, 4.71, 54.49], [1.15, 2.95, 53.42], [2.84, 12.17, 52.33], [5.75, 12.17, 52.33], [4.3, 1.45, 52.39], [4.29, 4.46, 52.39], [5.77, 2.95, 52.3], [2.82, 2.95, 52.3], [1.16, 12.17, 51.33], [4.3, 1.56, 50.25], [4.3, 4.35, 50.24], [5.87, 2.95, 50.26], [2.73, 2.95, 50.26], [1.16, 4.35, 50.23], [1.15, 1.56, 50.23], [4.3, 12.18, 49.08], [5.99, 2.95, 48.22], [2.6, 2.95, 48.22], [1.16, 4.49, 48.13], [1.15, 1.42, 48.14], [2.6, 12.17, 48.04], [5.99, 12.17, 48.04], [4.3, 2.95, 47.18], [1.15, 4.62, 46.0], [1.16, 1.29, 46.0], [2.73, 12.18, 46.01], [5.87, 12.17, 46.01], [4.3, 1.29, 46.02], [4.29, 4.62, 46.02], [1.15, 2.96, 44.84], [2.85, 12.17, 43.98], [5.75, 12.17, 43.98], [4.3, 1.42, 43.89], [4.3, 4.49, 43.89], [5.75, 2.95, 43.8], [2.85, 2.95, 43.8], [1.16, 12.17, 42.94], [4.3, 1.55, 41.76], [4.3, 4.36, 41.76], [5.87, 2.96, 41.77], [2.73, 2.95, 41.77], [1.16, 4.36, 41.78], [1.15, 1.55, 41.78], [4.3, 12.18, 40.6], [5.99, 2.95, 39.74], [2.6, 2.95, 39.74], [1.16, 4.49, 39.65], [1.15, 1.42, 39.65], [2.6, 12.17, 39.56], [5.99, 12.17, 39.56], [4.3, 2.95, 38.7], [1.15, 4.62, 37.52], [1.16, 1.29, 37.52], [2.73, 12.18, 37.53], [5.87, 12.17, 37.53], [4.3, 1.29, 37.53], [4.29, 4.62, 37.54], [1.15, 2.96, 36.36], [2.85, 12.17, 35.49], [5.76, 12.15, 35.5], [4.34, 1.34, 35.42], [4.35, 4.36, 35.53], [5.79, 2.84, 35.37], [2.89, 2.83, 35.41], [1.16, 12.13, 34.5], [4.45, 1.43, 33.26], [4.36, 4.15, 33.49], [6.01, 2.84, 33.35], [2.81, 2.79, 33.38], [1.25, 4.22, 33.52], [1.27, 1.4, 33.22], [4.53, 12.21, 31.87], [6.26, 3.05, 31.35], [2.91, 3.03, 31.37], [1.52, 4.51, 31.24], [1.39, 1.46, 31.09], [2.9, 12.24, 30.77], [6.22, 12.11, 30.77], [4.63, 4.25, 31.09]], "relaxed_positions_A": [[1.57, 2.18, 6.97], [6.28, 4.69, 6.91], [6.28, 7.94, 7.36], [1.57, 0.0, 8.03], [0.0, 3.03, 7.9], [1.57, 9.11, 7.85], [1.57, 5.94, 7.8], [6.28, 10.44, 8.13], [6.28, 1.27, 8.92], [1.57, 3.84, 8.97], [0.0, 6.23, 9.8], [1.57, 8.82, 9.83], [1.57, 11.92, 10.4], [3.14, 3.97, 10.81], [1.57, 7.05, 10.82], [6.28, 0.86, 10.87], [0.0, 10.12, 10.9], [1.57, 2.08, 11.34], [1.57, 5.31, 11.83], [0.0, 7.87, 11.86], [1.57, 10.2, 12.76], [3.14, 0.47, 12.81], [3.14, 3.63, 13.32], [1.57, 7.92, 13.79], [0.0, 11.01, 13.8], [1.57, 4.86, 13.8], [1.57, 1.8, 13.81], [0.0, 6.09, 14.28], [0.0, 9.25, 14.78], [1.57, 11.82, 14.84], [3.14, 1.85, 15.71], [1.57, 4.41, 15.76], [1.57, 7.58, 16.26], [3.14, 11.87, 16.74], [1.57, 2.66, 16.75], [0.0, 8.81, 16.75], [0.0, 5.74, 16.75], [1.57, 10.03, 17.23], [1.57, 0.9, 17.73], [0.0, 3.47, 17.78], [1.57, 5.79, 18.65], [0.0, 8.36, 18.71], [0.0, 11.52, 19.21], [1.57, 3.52, 19.69], [0.0, 6.6, 19.69], [1.57, 0.46, 19.69], [1.57, 9.69, 19.7], [0.0, 1.68, 20.17], [0.0, 4.85, 20.68], [1.57, 7.41, 20.73], [0.0, 9.74, 21.6], [1.57, 0.01, 21.66], [1.57, 3.18, 22.16], [3.14, 7.47, 22.63], [1.57, 10.55, 22.64], [0.0, 4.4, 22.64], [0.0, 1.34, 22.65], [1.57, 5.63, 23.12], [1.57, 8.79, 23.62], [0.0, 11.36, 23.68], [1.57, 1.34, 24.57], [0.02, 3.91, 24.59], [0.0, 7.22, 25.11], [1.55, 11.46, 25.59], [6.28, 2.16, 25.6], [1.57, 8.44, 25.59], [1.6, 5.3, 25.53], [6.29, 9.67, 26.08], [6.27, 0.42, 26.71], [1.57, 3.0, 26.59], [0.07, 5.4, 27.33], [1.55, 8.06, 27.55], [1.48, 11.09, 28.61], [3.12, 3.17, 28.42], [1.63, 6.22, 28.36], [6.18, 0.13, 28.74], [6.25, 9.2, 28.78], [1.48, 1.39, 29.06], [1.57, 4.48, 29.32], [3.23, 7.04, 29.31], [4.71, 2.18, 6.97], [3.14, 4.69, 6.91], [3.14, 7.94, 7.36], [4.71, 0.0, 8.03], [3.14, 3.03, 7.9], [4.71, 9.11, 7.85], [4.71, 5.94, 7.8], [3.14, 10.44, 8.13], [3.14, 1.27, 8.92], [4.71, 3.84, 8.97], [3.14, 6.23, 9.8], [4.71, 8.82, 9.83], [4.71, 11.92, 10.4], [6.28, 3.97, 10.81], [4.71, 7.05, 10.82], [3.14, 0.86, 10.87], [3.14, 10.12, 10.9], [4.71, 2.08, 11.34], [4.71, 5.31, 11.83], [3.14, 7.87, 11.86], [4.71, 10.2, 12.76], [6.28, 0.47, 12.81], [6.28, 3.63, 13.32], [4.71, 7.92, 13.79], [3.14, 11.01, 13.8], [4.71, 4.86, 13.8], [4.71, 1.8, 13.81], [3.14, 6.09, 14.28], [3.14, 9.25, 14.78], [4.71, 11.82, 14.84], [6.28, 1.85, 15.71], [4.71, 4.41, 15.76], [4.71, 7.58, 16.26], [6.28, 11.87, 16.74], [4.71, 2.66, 16.75], [3.14, 8.81, 16.75], [3.14, 5.74, 16.75], [4.71, 10.03, 17.23], [4.71, 0.9, 17.73], [3.14, 3.47, 17.78], [4.71, 5.79, 18.65], [3.14, 8.36, 18.71], [3.14, 11.52, 19.21], [4.71, 3.52, 19.69], [3.14, 6.6, 19.69], [4.71, 0.46, 19.69], [4.71, 9.69, 19.7], [3.14, 1.68, 20.17], [3.14, 4.85, 20.68], [4.71, 7.41, 20.73], [3.14, 9.74, 21.6], [4.71, 0.01, 21.66], [4.71, 3.18, 22.16], [6.28, 7.47, 22.63], [4.71, 10.55, 22.64], [3.14, 4.4, 22.64], [3.14, 1.34, 22.65], [4.71, 5.63, 23.12], [4.71, 8.79, 23.62], [3.14, 11.36, 23.68], [4.71, 1.34, 24.58], [3.15, 3.91, 24.59], [3.15, 7.22, 25.11], [4.7, 11.46, 25.63], [3.14, 2.16, 25.6], [4.72, 8.44, 25.59], [4.73, 5.3, 25.52], [3.14, 9.67, 26.09], [3.11, 0.42, 26.71], [4.71, 3.01, 26.57], [3.2, 5.43, 27.31], [4.77, 8.07, 27.55], [4.63, 11.14, 28.45], [6.27, 3.19, 28.43], [4.78, 6.22, 28.35], [3.07, 0.14, 28.75], [3.12, 9.3, 28.54], [4.63, 1.38, 28.99], [4.69, 4.45, 29.22], [0.1, 6.94, 29.4], [1.15, 10.83, 54.54], [1.15, 7.37, 54.54], [2.72, 6.02, 54.33], [5.87, 6.02, 54.33], [4.3, 7.34, 54.49], [4.29, 10.86, 54.49], [1.15, 9.1, 53.42], [2.84, 6.02, 52.33], [5.75, 6.02, 52.33], [4.29, 7.59, 52.39], [4.29, 10.6, 52.39], [5.76, 9.1, 52.3], [2.82, 9.1, 52.3], [1.15, 6.02, 51.33], [4.29, 7.7, 50.25], [4.3, 10.49, 50.25], [5.87, 9.1, 50.26], [2.72, 9.1, 50.26], [1.15, 10.49, 50.23], [1.15, 7.7, 50.24], [4.29, 6.03, 49.09], [5.99, 9.1, 48.23], [2.6, 9.1, 48.23], [1.15, 10.63, 48.14], [1.15, 7.56, 48.14], [2.6, 6.02, 48.05], [5.99, 6.02, 48.05], [4.3, 9.1, 47.19], [1.15, 10.76, 46.01], [1.15, 7.43, 46.01], [2.72, 6.03, 46.02], [5.87, 6.02, 46.02], [4.3, 7.43, 46.02], [4.29, 10.76, 46.03], [1.15, 9.1, 44.85], [2.84, 6.02, 43.98], [5.74, 6.02, 43.98], [4.3, 7.56, 43.89], [4.29, 10.63, 43.9], [5.74, 9.1, 43.8], [2.84, 9.1, 43.8], [1.15, 6.03, 42.94], [4.29, 7.69, 41.76], [4.3, 10.5, 41.76], [5.87, 9.1, 41.77], [2.72, 9.1, 41.77], [1.16, 10.5, 41.78], [1.15, 7.69, 41.78], [4.29, 6.03, 40.6], [5.99, 9.1, 39.74], [2.6, 9.1, 39.74], [1.15, 10.63, 39.65], [1.15, 7.56, 39.65], [2.6, 6.02, 39.56], [5.99, 6.02, 39.56], [4.3, 9.1, 38.7], [1.15, 10.76, 37.52], [1.15, 7.43, 37.52], [2.72, 6.03, 37.53], [5.87, 6.02, 37.53], [4.3, 7.43, 37.54], [4.29, 10.76, 37.54], [1.15, 9.1, 36.36], [2.86, 6.05, 35.46], [5.71, 6.02, 35.51], [4.28, 7.72, 35.48], [4.27, 10.67, 35.37], [5.71, 9.2, 35.28], [2.77, 9.22, 35.29], [1.1, 6.04, 34.42], [4.12, 7.89, 33.4], [4.21, 10.62, 33.19], [5.74, 9.22, 33.19], [2.56, 9.2, 33.25], [1.05, 10.63, 33.14], [0.98, 7.84, 33.42], [3.76, 5.96, 33.14], [5.68, 8.83, 31.19], [2.49, 9.16, 31.18], [1.47, 10.87, 31.08], [0.54, 7.06, 31.42], [2.28, 6.19, 31.84], [5.15, 6.03, 31.71], [3.88, 7.49, 31.09], [1.15, 4.68, 54.54], [1.15, 1.22, 54.54], [2.72, 12.17, 54.33], [5.87, 12.17, 54.33], [4.3, 1.19, 54.49], [4.29, 4.71, 54.49], [1.15, 2.95, 53.42], [2.84, 12.17, 52.33], [5.75, 12.17, 52.33], [4.29, 1.45, 52.39], [4.29, 4.45, 52.39], [5.76, 2.95, 52.3], [2.82, 2.95, 52.3], [1.15, 12.17, 51.33], [4.29, 1.55, 50.25], [4.3, 4.35, 50.25], [5.87, 2.95, 50.26], [2.72, 2.95, 50.26], [1.15, 4.34, 50.23], [1.15, 1.56, 50.24], [4.29, 12.17, 49.09], [5.99, 2.95, 48.23], [2.6, 2.95, 48.23], [1.15, 4.49, 48.14], [1.15, 1.41, 48.14], [2.6, 12.17, 48.05], [5.99, 12.17, 48.05], [4.3, 2.95, 47.19], [1.15, 4.62, 46.01], [1.15, 1.28, 46.01], [2.72, 12.17, 46.02], [5.87, 12.17, 46.02], [4.3, 1.28, 46.02], [4.29, 4.62, 46.03], [1.15, 2.95, 44.85], [2.84, 12.17, 43.98], [5.74, 12.17, 43.98], [4.3, 1.41, 43.89], [4.29, 4.49, 43.9], [5.74, 2.95, 43.8], [2.84, 2.95, 43.8], [1.15, 12.17, 42.94], [4.29, 1.54, 41.76], [4.3, 4.36, 41.76], [5.87, 2.95, 41.77], [2.72, 2.95, 41.77], [1.16, 4.36, 41.78], [1.15, 1.54, 41.78], [4.29, 12.17, 40.6], [5.99, 2.95, 39.74], [2.6, 2.95, 39.74], [1.15, 4.49, 39.65], [1.15, 1.41, 39.65], [2.6, 12.17, 39.56], [5.99, 12.17, 39.56], [4.3, 2.95, 38.7], [1.15, 4.62, 37.52], [1.15, 1.28, 37.52], [2.72, 12.17, 37.53], [5.87, 12.17, 37.53], [4.3, 1.28, 37.54], [4.29, 4.62, 37.54], [1.15, 2.95, 36.36], [2.84, 12.16, 35.5], [5.77, 12.15, 35.51], [4.34, 1.34, 35.41], [4.35, 4.35, 35.53], [5.79, 2.83, 35.37], [2.89, 2.82, 35.41], [1.16, 12.13, 34.49], [4.45, 1.43, 33.26], [4.35, 4.15, 33.5], [6.01, 2.84, 33.35], [2.81, 2.78, 33.38], [1.25, 4.21, 33.53], [1.27, 1.4, 33.22], [4.53, 12.2, 31.87], [6.26, 3.04, 31.35], [2.9, 3.02, 31.38], [1.52, 4.51, 31.23], [1.39, 1.46, 31.1], [2.91, 12.23, 30.77], [6.22, 12.11, 30.76], [4.62, 4.25, 31.08]], "largest_force_eV_per_A": 0.027}, "notes_on_the_results": {"warnings": ["Alone, the slab of CaPtO₃ carries a field, by which its bare levels were moved 0.16 eV.", "Alone, the slab of CaPtO₃ has states deep in its gap, as a face that isn't fully reconstructed does. Its bare levels, the dipole and the work may therefore be far from a real surface's, and so may the line-up where the crystals hardly bond.", "The joined cell has next to no gap in r²SCAN, so the offsets depend on how the states there are filled.", "The joined cell has rearranged, moving an atom of Zn in Zn₂SnO₄ by 1.9 Å, and another search could end elsewhere.", "Alone, the slab of Zn₂SnO₄ has rearranged, moving an atom of Zn by 2.3 Å. Its bare levels are that slab's, and the work is measured against it.", "The joined cell is the search's own, and wasn't started again from the lower bare film, so it may not be the lowest. A lower one would have a higher work, and could have another line-up and dipole.", "The comparison with measurements had each search's own bare slabs and joined cell, so it doesn't test a work that is found this way."]}, "run_times": ["structure search with the learned potential PET-MAD and D3 (328 atoms): 1,379 s on 16 vCPUs (AMD EPYC).", "r²SCAN+rVV10 potentials and edges of a bulk crystal in our DFT code, 2 runs (10 to 14 atoms): 5 to 10 s each on 16 vCPUs (AMD EPYC).", "HSE06 band edges of a bulk crystal in our DFT code, 2 runs (10 to 14 atoms): 6 to 15 s each on 16 vCPUs (AMD EPYC).", "r²SCAN+rVV10 relaxation of a slab in our DFT code, 2 runs (328 atoms): 1,008 to 2,094 s each on 60 vCPUs (AMD EPYC).", "r²SCAN+rVV10 single point of a slab in our DFT code, 2 runs (328 atoms): 336 to 350 s each on 60 vCPUs (AMD EPYC).", "r²SCAN+rVV10 relaxation of a slab in our DFT code, 3 runs (160 to 168 atoms): 193 to 664 s each on 16 vCPUs (AMD EPYC).", "r²SCAN+rVV10 single point of a slab in our DFT code, 3 runs (160 to 168 atoms): 120 to 145 s each on 16 vCPUs (AMD EPYC).", "r²SCAN+rVV10 relaxation of the film that starts from the table's slab in our DFT code (168 atoms): 491 s on 16 vCPUs (Intel Xeon).", "r²SCAN+rVV10 single point of the film that starts from the table's slab in our DFT code (168 atoms): 136 s on 16 vCPUs (Intel Xeon).", "HSE06 band edges of CaPtO₃, at listed points and over the zone, in our DFT code (10 atoms): 29 s on 16 vCPUs (Intel Xeon).", "HSE06 band edges of Zn₂SnO₄, at listed points and over the zone, in our DFT code (14 atoms): 13 s on 16 vCPUs (Intel Xeon)."]}